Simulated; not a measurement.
{"formula": "KGdTa2O7", "space_group": "P4/mmm", "property": "band gap", "method": {"name": "HSE06, without phonons or spin–orbit coupling, but for the values that name the coupling", "program": "dft", "known_error": "In our tests on 25 oxides of early transition metals to which it gave 2 to 4 eV, HSE06 missed the measured gap, mostly an edge of absorption, by 0.4 eV on average, and was usually too wide."}, "notes": ["Whether the gap is direct is judged in the zone of the magnetic cell, which is twice as large as the crystal's primitive cell and folds its bands.", "That is with the moments along c, and is only an estimate, since a magnet's band edges may be other states in the two methods.", "The remaining notes are on the crystal's structure and ground state.", "r²SCAN can choose the wrong magnetic order, or give one to a crystal that really has none."], "values": {"band_gap_eV": 3.63, "gap_type": "direct", "least_direct_gap_eV": 3.63, "band_gap_with_spin_orbit_eV": 3.62}, "structure": {"cell": {"a": 3.839, "c": 11.045}, "sites": [["K", "1a", 0, 0, 0], ["Gd", "1b", 0, 0, 0.5], ["Ta", "2h", 0.5, 0.5, 0.2979], ["O", "1d", 0.5, 0.5, 0.5], ["O", "2h", 0.5, 0.5, 0.1359], ["O", "4i", 0, 0.5, 0.3397]], "relaxed_in": "r²SCAN", "starting_structure": "a guess, made by putting other elements into a structure that a learned potential had relaxed, and scaling its cell"}, "ground_state": {"method": "r²SCAN", "program": "dft", "energy_above_hull_meV_per_atom": 132, "band_gap_eV": 2.6, "band_gap_with_spin_orbit_eV": 2.59, "magnetic_order": "antiferromagnetic"}, "notes_on_the_results": {"notes": ["The gap with spin–orbit coupling is HSE06's, less the 0.01 eV that the coupling takes from the gap in r²SCAN on this structure."]}, "run_times": {"this_property": ["HSE06 single point (22 atoms, 32 k-points, spin-polarised): 51 s on 16 vCPUs (Intel Xeon)."]}}